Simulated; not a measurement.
{"formula": "LaScIr", "space_group": "Pnma", "property": "plasma frequency and Fermi velocity", "method": {"name": "r²SCAN", "program": "The DFT code and BoltzTraP2 26.3.1", "known_error": "In our tests on 28 metals, its plasma frequencies missed the measured ones by 13% in the median and were mostly too high, most of all in the magnets Fe and FeSn, at 1.7 and 2.6 times the measured."}, "notes": ["BoltzTraP2 interpolated the bands from 2268 irreducible k-points. The sums over the Fermi surface are at 300 K, without spin–orbit coupling. The plasma frequency is Drude's, unscreened. All electrons are taken to have one mean free path λ, which isn't calculated. Correlations that make electrons heavier are left out."], "values": {"plasma_frequency_eV": 2.8, "rms_fermi_velocity_1e5_m_per_s": 2.69, "resistivity_times_mean_free_path_1e-16_ohm_m2": 18.6, "lowest_plasma_frequency_eV": 2.52, "highest_plasma_frequency_eV": 3.1, "resistivity_times_mean_free_path_along_best_axis_1e-16_ohm_m2": 15.4, "resistivity_times_mean_free_path_along_worst_axis_1e-16_ohm_m2": 22.4}, "structure": {"cell": {"a": 7.237, "b": 4.772, "c": 8.206}, "sites": [["La", "4c", 0.0325, 0.25, 0.1762], ["Sc", "4c", 0.1295, 0.25, 0.581], ["Ir", "4c", 0.266, 0.25, 0.9196]], "relaxed_in": "r²SCAN", "starting_structure": "a guess, made by putting other elements into another crystal's structure, and relaxing or resizing it with learned potentials"}, "ground_state": {"method": "r²SCAN", "program": "dft", "energy_above_hull_meV_per_atom": 1, "magnetic_order": "none"}, "notes_on_the_results": {"notes": ["The plasma frequency is 3.10 eV along b, 2.74 along c and 2.52 along a, with a root mean square of 2.80. On their own k-mesh, these sums have 0.98 states per eV and atom at the Fermi level.", "The resistivity times λ is 15.4 × 10⁻¹⁶ Ω m² along b, 19.5 along c and 22.4 along a, with a harmonic mean of 18.6."]}, "run_times": {"this_property": ["r²SCAN single point with band energies, 10 runs (12 atoms, 168 k-points): from 8 s (bands at 60 k-points) to 45 s (bands at 1,134 k-points) on 16 vCPUs, summing to 4.0 min.", "BoltzTraP2, band interpolation and Boltzmann transport, 5 runs (12 atoms): from 4 s (8 bands, 60 irreducible k-points) to 57 s (10 bands, 2,268 irreducible k-points) on 4 vCPUs (Intel Xeon), summing to 79 s.", "Together these used 69 vCPU-minutes."]}}